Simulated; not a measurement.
{"property": "nucleation of a metal on a surface: a small cluster", "metal": "Ir", "atoms": 3, "substrate": "Si(111), with one H on each top Si atom", "series": ["Ir clusters on Si(111), with one H on each top Si atom, by the number of atoms", "Clusters of 3 atoms on Si(111), with one H on each top Si atom, by the metal", "Clusters of 3 Ir atoms, by the substrate"], "slab": "The slab was cut from the bulk crystal, with 3 bilayers and an H-capped back. The lowest bilayer and its H are held. Its cell has 72 atoms.", "method": "Plane-wave PAW DFT, with a dipole correction, a 2×2 k-mesh and 0.03 eV of Gaussian smearing, from which the energies are extrapolated to none. r²SCAN+rVV10 (cutoff 570 eV) chose the structures. PBEsol (510 eV) and rev-vdW-DF2 (510 eV) relaxed those again wherever they give a value, with no wider search. All are on r²SCAN+rVV10's lattice. In the DFT code each final energy had a search for lower electronic states with collinear spins, which doesn't try every magnetic order. There is no spin–orbit, zero-point or thermal term, and no vibrations were calculated. The free atom is in each method's lowest state, which needn't be the real atom's.", "search": "The learned potentials PET-MAD-S v1.6.0 and PET-OMat-S v1.0.0 (with D3) and a third one relaxed 594 random, grown and altered starts, some of them as deep as the lone adatom, and any that split or came within 4.3 Å of its periodic image was dropped. r²SCAN+rVV10 at 450 eV on a 1×1 k-mesh shifted off Γ began to relax 9 of their low structures, and went on with 3, of which 2 had the full settings. A potential also chose some of the relaxations' steps, but every structure here ends on DFT's own forces (at most 0.06 eV/Å, or 0.08 in the other relaxed methods). The lone adatom was relaxed from a structure that another search had found.", "definitions": "On the learned potentials most of this metal's clusters break bonds of this surface, so flat and heaped ones aren't compared. The energies are of the lowest structure that was met by relaxing clusters onto the surface, and include any reaction, so the binding against free atoms is only a lower bound. A positive binding is a gain.", "known_errors": "This method missed our own marks against measurements. In r²SCAN+rVV10, dimers' binding on metals had a median error of 47% (0.09 eV; always guessing the measured median gives 34%), too strong in 6 of 14, with the right sign in 10 of 11 changes over 0.1 eV. Lone atoms' binding, nearly all on metals, had a median error of 26% (0.53 eV; always guessing the measured median gives 15%), too strong in 21 of 26, with the right sign in 48 of 62 changes over 0.1 eV. Whether the flat cluster of six is the lower gave the observed wetting in 50 of 59 pairs, and wrongly said 'wets' in 9 and 'does not wet' in 0, while guessing that metals alone are wetted gets 50. No nitride, silica or passivated face was among these. A search of twice the effort from another seed, on 5 random pairs of this sort, ended over 0.1 eV lower for 3 of 10 structures and as much higher for 1 (by at most 0.6 eV, or 4% of that one's binding against free atoms).", "doubts": ["Some of these results are doubtful; see the notes after them."], "energies_eV": {"binding per atom, against lone adatoms": {"r²SCAN+rVV10": 1.08, "PBEsol": 0.97, "rev-vdW-DF2": 1.13}, "energy per atom over the bulk metal": {"r²SCAN+rVV10": 0.91, "PBEsol": 0.7, "rev-vdW-DF2": 0.88}, "binding per atom, against free atoms": {"r²SCAN+rVV10": 6.66, "PBEsol": 7.67, "rev-vdW-DF2": 6.82}}, "agreement_on_the_sign": {"binding per atom, against lone adatoms": "all 3 methods agree"}, "structures_in_r²SCAN+rVV10": {"surface_cell_ang": [[11.53, 0.0], [-5.77, 9.99]], "lowest": {"shape": "planar", "distances_between_neighbours_ang": [2.86, 2.86, 2.94], "each_atom's_nearest_in_the_slab_ang": ["H 1.60, H 1.60, Si 2.28, Si 2.36, Si 2.39, Si 2.42", "Si 2.29, Si 2.33, Si 2.33, Si 2.41", "H 1.60, Si 2.29, Si 2.31, Si 2.44, Si 2.57"], "heights_over_the_clean_slab's_highest_atom_but_H_ang": [1.35, 0.13, 1.23], "slab_bonds_parted": {"H–Si": 6, "Si–Si": 3}, "largest_move_of_a_slab_atom_but_H_ang": 2.58, "bader_charge_e": -4.11, "atoms'_Hirshfeld_moments_muB": [0.0, 0.0, 0.0], "moment_of_the_cell_muB": 0.0, "work_function_eV": 4.95, "binding_within_the_cluster_lifted_off_and_frozen_eV": 5.42, "binding_of_that_frozen_cluster_to_the_slab_eV": 14.57, "distance_to_its_periodic_image_ang": 9.1, "atoms_from_its_middle_ang": ["Ir 0.91 -1.35 0.45", "Ir 0.70 1.32 -0.77", "Ir -1.61 0.03 0.33"], "nearest_slab_atoms_ang": ["H 0.68 -2.76 1.15", "H 2.07 -1.44 1.54", "H -2.61 0.87 1.25", "Si 0.28 0.59 1.48", "Si 0.92 -0.69 -1.85", "Si -2.86 1.42 -1.01", "Si -0.98 2.57 -1.78", "Si 2.59 2.40 -1.59", "Si 2.73 -1.92 -0.93", "Si -1.02 -2.04 -0.84", "Si -2.96 -0.88 -1.67"]}}, "lone_adatom": {"binding_against_the_free_atom_eV": {"r²SCAN+rVV10": 5.59, "PBEsol": 6.71, "rev-vdW-DF2": 5.7}, "in_r²SCAN+rVV10": {"each_atom's_nearest_in_the_slab_ang": ["Si 2.30, Si 2.37, Si 2.37, Si 2.38, Si 2.44, Si 2.44"], "heights_over_the_clean_slab's_highest_atom_but_H_ang": [-0.02], "largest_move_of_a_slab_atom_but_H_ang": 0.3, "atoms'_Hirshfeld_moments_muB": [0.0], "moment_of_the_cell_muB": 0.0, "work_function_eV": 4.42}}, "free_atom's_unpaired_electrons": {"r²SCAN+rVV10": 3.0, "PBEsol": 3.0, "rev-vdW-DF2": 3.0, "HSE06+D3(BJ)": 3.0}, "bulk_metal_cohesive_energy_eV": {"r²SCAN+rVV10": 7.58, "PBEsol": 8.38, "rev-vdW-DF2": 7.71}, "clean_slab_in_r²SCAN+rVV10": {"band_edges_from_the_vacuum_on_a_3x3_mesh_through_Gamma_eV": [-4.92, -3.63]}, "other_runs": "Those of the lone adatom, the clean slab and the other references are in this pair's record of two atoms, and each smaller cluster's in its own.", "notes_on_the_results": {"doubts": ["An atom of the lowest cluster of 2 lies 1.3 Å below the slab's highest atom but H, and so in the surface or a hollow of it.", "On the learned potentials, bonds of the slab parted under 100% of the clusters of four that were let down on it. Such structures are many, so a lower one may well have been missed, for the lone adatom too."]}, "run_times": ["relaxations with a learned potential, and not DFT, 2 runs (75 atoms): 15 to 16 s each on one shared H100.", "search for a cluster's structures on the learned potential PET-MAD-S v1.6.0 (75 atoms): 1,147 s on 8 vCPUs (AMD EPYC).", "search for a cluster's structures on the learned potential PET-OMat-S v1.0.0 (75 atoms): 928 s on 8 vCPUs (AMD EPYC).", "r²SCAN+rVV10 points of a first look at a cluster, in the DFT code, 2 runs (75 atoms): 114 to 120 s each on 8 vCPUs (AMD EPYC).", "r²SCAN+rVV10 points of a first look at a cluster (first steps chosen on PET-MAD-S v1.6.0, corrected to them), in the DFT code, 2 runs (75 atoms): 136 to 180 s each on 8 vCPUs (AMD EPYC).", "r²SCAN+rVV10 points of a first look at a cluster (first steps chosen on PET-OMat-S v1.0.0, corrected to them), in the DFT code (75 atoms): 160 s on 8 vCPUs (Intel Xeon).", "r²SCAN+rVV10 points that relax a cluster (first steps chosen on PET-MAD-S v1.6.0, corrected to them), in the DFT code (75 atoms): 85 s on 8 vCPUs (AMD EPYC).", "r²SCAN+rVV10 points that relax a cluster, with the search for lower states (first steps chosen on PET-MAD-S v1.6.0, corrected to them), in the DFT code (75 atoms): 459 s on 16 vCPUs (AMD EPYC).", "search for a cluster's structures at the lone adatom's depth, on the learned potential PET-MAD-S v1.6.0, 2 runs (75 atoms): 115 to 136 s each on 16 vCPUs (AMD EPYC).", "search for a cluster's structures at the lone adatom's depth, on the learned potential PET-OMat-S v1.0.0, 2 runs (75 atoms): 89 to 106 s each on 16 vCPUs (AMD EPYC).", "r²SCAN+rVV10 points of a first look at a cluster (first steps chosen on PET-MAD-S v1.6.0, corrected to them), in the DFT code, 2 runs (75 atoms): 29 s each on one H100.", "r²SCAN+rVV10 points of a first look at a cluster (first steps chosen on PET-OMat-S v1.0.0, corrected to them), in the DFT code, 2 runs (75 atoms): 28 s each on one H100.", "r²SCAN+rVV10 points that relax a cluster (first steps chosen on PET-MAD-S v1.6.0, corrected to them), in the DFT code (75 atoms): 31 s on one H100.", "r²SCAN+rVV10 points that relax a cluster (first steps chosen on PET-OMat-S v1.0.0, corrected to them), in the DFT code (75 atoms): 14 s on one H100.", "r²SCAN+rVV10 points that relax a cluster, with the search for lower states (first steps chosen on PET-MAD-S v1.6.0, corrected to them), in the DFT code (75 atoms): 35 s on one H100.", "PBEsol points that relax a cluster, with the search for lower states (first steps chosen on PET-MAD-S v1.6.0, corrected to them), in the DFT code (75 atoms): 117 s on 16 vCPUs (AMD EPYC).", "rev-vdW-DF2 points that relax a cluster, with the search for lower states (first steps chosen on PET-MAD-S v1.6.0, corrected to them), in the DFT code (75 atoms): 132 s on 16 vCPUs (AMD EPYC).", "r²SCAN+rVV10 single points of a cluster lifted off its slab, with the search for lower states, in the DFT code (3 atoms): 712 s on 8 vCPUs (AMD EPYC)."]}